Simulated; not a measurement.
{"property": "how strain changes a point defect's energies", "host": "silicon", "formula": "Si", "defect": "an interstitial Ta", "symbol": "Ta_i", "method": "Plane-wave PAW DFT, in a supercell of 256 sites with one k-point away from Γ, Gaussian smearing of 0.01 eV and no symmetry, at 0 K and without vibrations, dispersion or spin–orbit coupling. Each charge starts from its own lowest site, structure and spin, which a search of many sites, rebonded shapes and random moves had found in r²SCAN and HSE06, without strain. Other low shapes or spins were tried again here, and any that came lower was taken. HSE06 relaxed the atoms to 0.005 eV/Å without strain, and to 0.01 at each strain of the series. DD-r²SCAN and r²SCAN each moved the atoms again, without strain. Each method has its own lattice and elastic constants, and its cutoff's middle is 390 eV in HSE06, 450 eV in DD-r²SCAN and 450 eV in r²SCAN. DD-r²SCAN is a dielectric-dependent global hybrid on r²SCAN, whose 8.5% of exact exchange is the inverse of r²SCAN's optical permittivity. G₀W₀ gives only the slope of the host's gap, on r²SCAN's orbitals and lattice and among 6×6×6 k-points, and warned that its gap or screening isn't converged. Each relaxed cell was searched for lower electronic states, with an open shell's net spin held. A strained one starts from the unstrained structure and magnetic order, so another form may come lower under strain. Dipoles come from the stress less the perfect supercell's, averaged over the defect's own symmetry. Charged formation energies have Kumagai and Oba's correction, with r²SCAN's static permittivity and its slope in the strain. Their dipoles take the band edge's own slope, in place of the program's estimated offset.", "known_error": "Against measurements, and as a share of their mean size, HSE06 missed the volumes of 12 dopants in Si, Ge, GaAs and diamond by 20% on average, the pressure shifts of 16 levels in Si, Ge, GaAs and InP by 19%, and the traceless dipoles of 6 defects in Si and diamond by 26%, with every clear sign right. Most of those levels' shifts are largely the band's own. No other host was checked, and so no oxide or nitride.", "definitions": "Strain and stress are positive in tension. The conventional cell's a lies along x and its b in the plane of x and y, and tensors are listed as xx, yy, zz, yz, xz and xy. The elastic dipole is minus the formation energy's slope in the strain, with the atoms' chemical potentials fixed. The relaxation volume is that energy's slope in the pressure, where 1 Å³ is 6.24 meV/GPa. It's the crystal's change of volume at a fixed number of sites. An atom's listed neighbours are only its nearest, and may leave out bonds that are over about a tenth longer. A charged defect's values depend on where its electrons go, and have the Fermi level tied to the valence band's top unless they name the conduction band. Where a strain splits either edge, dipoles and slopes take its mean, while the series takes the highest valence state and the lowest conduction one. Under biaxial strain the crystal is a film on the named plane with a free face, and under uniaxial stress a bar along the named direction with free sides, both by linear elasticity. Slopes are for the printed orientation under each equivalent plane or direction. The series takes at each sign the one that lowers the energy most, as if the defect could turn. Each charge is oriented and turned by itself, so the difference of two charges' printed slopes needn't be a level's.", "notes": ["At the charge +1: Another spin lay close in the search, so the spin is uncertain."], "host_crystal": {"space_group": "Fd-3m", "a_b_c_Å": {"HSE06": [5.439, 5.439, 5.439], "DD-r²SCAN": [5.438, 5.438, 5.438], "r²SCAN": [5.444, 5.444, 5.444]}, "volume_per_atom_Å3": {"HSE06": 20.11, "DD-r²SCAN": 20.1, "r²SCAN": 20.17}, "bulk_modulus_GPa": {"HSE06": 98, "DD-r²SCAN": 99, "r²SCAN": 97}, "elastic_constants_in_HSE06_GPa": {"C11": 169, "C12": 63, "C44": 81}, "band_gap_eV": {"HSE06": 1.14, "DD-r²SCAN": 1.13, "r²SCAN": 0.77}, "gap_under_pressure_meV_per_GPa": {"HSE06": -17.8, "DD-r²SCAN": -17.0, "r²SCAN": -17.7, "G₀W₀": -15.4}, "dipole_to_add_per_unit_charge_for_the_conduction_band_in_HSE06_eV": [-1.7, -1.7, -1.7, 0.0, 0.0, 0.0]}, "states": [{"charge": 2, "net_spin_μB": 3, "structure_in_HSE06": {"point_group_within_0.04_Å": "-43m", "in_words": "One Ta lies between the sites, with 4 Si at 2.49 Å and 6 Si at 2.78 Å. The largest moments, in μB, are 1.12 on Ta, 0.12 on Si, 0.12 on Si and 0.12 on Si.", "nearest_atoms_Å": ["Ta 0.00 0.00 0.00", "Si -1.44 -1.44 -1.44", "Si 1.44 -1.44 1.44", "Si 1.44 1.44 -1.44", "Si -1.44 1.44 1.44", "Si 0.00 0.00 2.78", "Si 0.00 -2.78 0.00", "Si 0.00 0.00 -2.78", "Si 2.78 0.00 0.00", "Si 0.00 2.78 0.00", "Si -2.78 0.00 0.00"]}, "Bader_charges_and_volumes_in_HSE06": "Ta +0.93 e and 16.3 Å³", "elastic_dipole_eV": {"HSE06": [7.0, 7.0, 7.0, 0.0, 0.0, 0.0], "DD-r²SCAN": [7.0, 7.0, 7.0, 0.0, 0.0, 0.0], "r²SCAN": [6.8, 6.8, 6.8, 0.0, 0.0, 0.0]}, "relaxation_volume_Å3": {"HSE06": 11.4, "DD-r²SCAN": 11.4, "r²SCAN": 11.2}, "relaxation_volume_with_the_Fermi_level_at_the_conduction_band_Å3": {"HSE06": 5.7, "DD-r²SCAN": 6.0, "r²SCAN": 5.6}, "slopes_of_the_formation_energy": {"meV_per_%_of_biaxial_strain": {"(0 0 1), (0 1 0), (1 0 0)": {"HSE06": -88, "DD-r²SCAN": -89, "r²SCAN": -86}}, "meV_per_%_of_strain_under_uniaxial_stress": {"[1 1 0], [1 -1 0], [1 0 -1], [0 1 1], [1 0 1], [0 1 -1]": {"HSE06": -41, "DD-r²SCAN": -42, "r²SCAN": -40}}}}, {"charge": 1, "net_spin_μB": 2, "structure_in_HSE06": {"point_group_within_0.04_Å": "3m", "in_words": "One Ta lies between the sites, with 4 Si at 2.44 to 2.50 Å and 6 Si at 2.75 to 2.81 Å. The largest moments, in μB, are 0.74 on Ta, 0.11 on Si, 0.11 on Si and 0.11 on Si.", "nearest_atoms_Å": ["Ta 0.00 0.00 0.00", "Si 1.41 1.41 -1.41", "Si -1.42 -1.42 -1.48", "Si 1.48 -1.42 1.42", "Si -1.42 1.48 1.42", "Si -0.01 -0.01 2.75", "Si -0.01 -2.75 0.01", "Si -2.75 -0.01 0.01", "Si -0.02 -0.02 -2.81", "Si 2.81 -0.02 0.02", "Si -0.02 2.81 0.02"]}, "Bader_charges_and_volumes_in_HSE06": "Ta +0.82 e and 16.5 Å³", "elastic_dipole_eV": {"HSE06": [5.4, 5.4, 5.4, 0.0, 0.0, 0.0], "DD-r²SCAN": [5.5, 5.5, 5.5, -0.1, -0.1, 0.1], "r²SCAN": [5.3, 5.3, 5.3, -0.1, -0.1, 0.1]}, "relaxation_volume_Å3": {"HSE06": 8.9, "DD-r²SCAN": 9.0, "r²SCAN": 8.8}, "relaxation_volume_with_the_Fermi_level_at_the_conduction_band_Å3": {"HSE06": 6.1, "DD-r²SCAN": 6.2, "r²SCAN": 6.0}, "slopes_of_the_formation_energy": {"meV_per_%_of_biaxial_strain": {"(0 0 1), (0 1 0), (1 0 0)": {"HSE06": -68, "DD-r²SCAN": -70, "r²SCAN": -67}}, "meV_per_%_of_strain_under_uniaxial_stress": {"[1 1 0], [1 -1 0], [1 0 -1], [0 1 1], [1 0 1], [0 1 -1]": {"HSE06": -32, "DD-r²SCAN": -33, "r²SCAN": -32}}}}, {"charge": 0, "net_spin_μB": 1, "structure_in_HSE06": {"point_group_within_0.04_Å": "3m", "in_words": "One Ta lies between the sites, with 4 Si at 2.45 to 2.52 Å and 6 Si at 2.74 to 2.80 Å. The largest moments, in μB, are 0.36 on Ta.", "nearest_atoms_Å": ["Ta 0.00 0.00 0.00", "Si 1.38 1.44 -1.44", "Si -1.44 1.44 1.38", "Si -1.44 -1.38 -1.44", "Si 1.46 -1.46 1.46", "Si 0.03 -0.03 2.74", "Si 0.03 -2.73 0.03", "Si 2.74 -0.03 0.03", "Si 0.00 0.00 -2.80", "Si 0.00 2.80 0.00", "Si -2.80 0.00 0.00"]}, "Bader_charges_and_volumes_in_HSE06": "Ta +0.72 e and 16.7 Å³", "elastic_dipole_eV": {"HSE06": [3.9, 3.9, 3.9, -0.5, 0.5, -0.5], "DD-r²SCAN": [4.0, 4.0, 4.0, -0.5, 0.5, -0.5], "r²SCAN": [3.8, 3.8, 3.8, -0.4, 0.4, -0.4]}, "relaxation_volume_Å3": {"HSE06": 6.4, "DD-r²SCAN": 6.5, "r²SCAN": 6.3}, "slopes_of_the_formation_energy": {"meV_per_%_of_biaxial_strain": {"(0 0 1), (0 1 0), (1 0 0)": {"HSE06": -49, "DD-r²SCAN": -51, "r²SCAN": -48}}, "meV_per_%_of_strain_under_uniaxial_stress": {"[1 1 0], [1 0 -1], [0 1 1]": {"HSE06": -18, "DD-r²SCAN": -19, "r²SCAN": -18}, "[1 -1 0], [1 0 1], [0 1 -1]": {"HSE06": -29, "DD-r²SCAN": -29, "r²SCAN": -27}}}}, {"charge": -1, "net_spin_μB": 0, "structure_in_HSE06": {"point_group_within_0.04_Å": "-43m", "in_words": "One Ta lies between the sites, with 4 Si at 2.46 Å and 6 Si at 2.76 Å.", "nearest_atoms_Å": ["Ta 0.00 0.00 0.00", "Si -1.42 -1.42 -1.42", "Si 1.42 -1.42 1.42", "Si 1.42 1.42 -1.42", "Si -1.42 1.42 1.42", "Si 0.00 0.00 2.76", "Si 0.00 -2.76 0.00", "Si 0.00 0.00 -2.76", "Si 2.76 0.00 0.00", "Si 0.00 2.76 0.00", "Si -2.76 0.00 0.00"]}, "Bader_charges_and_volumes_in_HSE06": "Ta +0.66 e and 16.8 Å³", "elastic_dipole_eV": {"HSE06": [2.3, 2.3, 2.3, 0.0, 0.0, 0.0], "DD-r²SCAN": [2.4, 2.4, 2.4, 0.0, 0.0, 0.0], "r²SCAN": [2.2, 2.2, 2.2, 0.0, 0.0, 0.0]}, "relaxation_volume_Å3": {"HSE06": 3.7, "DD-r²SCAN": 3.9, "r²SCAN": 3.6}, "relaxation_volume_with_the_Fermi_level_at_the_conduction_band_Å3": {"HSE06": 6.6, "DD-r²SCAN": 6.6, "r²SCAN": 6.5}, "slopes_of_the_formation_energy": {"meV_per_%_of_biaxial_strain": {"(0 0 1), (0 1 0), (1 0 0)": {"HSE06": -29, "DD-r²SCAN": -31, "r²SCAN": -28}}, "meV_per_%_of_strain_under_uniaxial_stress": {"[1 1 0], [1 -1 0], [1 0 -1], [0 1 1], [1 0 1], [0 1 -1]": {"HSE06": -13, "DD-r²SCAN": -14, "r²SCAN": -13}}}}], "levels": [{"transition": "(+2/+1)", "above_the_valence_band_eV": {"HSE06": 0.27, "DD-r²SCAN": 0.23, "r²SCAN": 0.03}, "growth_of_its_distance_from_the_valence_band_meV_per_GPa": {"HSE06": -16, "DD-r²SCAN": -15, "r²SCAN": -15}, "growth_of_its_distance_from_the_conduction_band_meV_per_GPa": {"HSE06": -2, "DD-r²SCAN": -2, "r²SCAN": -2}}, {"transition": "(+1/0)", "above_the_valence_band_eV": {"HSE06": 0.62, "DD-r²SCAN": 0.57, "r²SCAN": 0.35}, "growth_of_its_distance_from_the_valence_band_meV_per_GPa": {"HSE06": -16, "DD-r²SCAN": -15, "r²SCAN": -15}, "growth_of_its_distance_from_the_conduction_band_meV_per_GPa": {"HSE06": -2, "DD-r²SCAN": -2, "r²SCAN": -2}}, {"transition": "(0/-1)", "above_the_valence_band_eV": {"HSE06": 0.97, "DD-r²SCAN": 0.91, "r²SCAN": 0.66}, "growth_of_its_distance_from_the_valence_band_meV_per_GPa": {"HSE06": -17, "DD-r²SCAN": -16, "r²SCAN": -17}, "growth_of_its_distance_from_the_conduction_band_meV_per_GPa": {"HSE06": -1, "DD-r²SCAN": -1, "r²SCAN": -1}}], "agreement_of_the_methods": "Each of the defect's volumes and slopes has 3 methods. Of the 19 that aren't close to zero, they agree on every sign, and their range is a median 4% of the largest size. They agree on the order of the charges' volumes.", "series_in_HSE06": {"hydrostatic_pressure": {"volume_change_%": [-1.5, 0.0, 1.5], "pressure_GPa": [1.52, 0.0, -1.42], "band_gap_eV": [1.109, 1.136, 1.162], "charge_+2": {"change_in_formation_energy_meV": [108, 0, -102], "the_same_at_the_conduction_band_meV": [54, 0, -50], "mean_distance_from_Ta_to_its_10_nearest_Si_Å": [2.655, 2.667, 2.679]}, "charge_+1": {"change_in_formation_energy_meV": [85, 0, -79], "the_same_at_the_conduction_band_meV": [58, 0, -53], "mean_distance_from_Ta_to_its_4_nearest_Si_Å": [2.474, 2.481, 2.489]}, "charge_0": {"change_in_formation_energy_meV": [61, 0, -56], "mean_distance_from_Ta_to_its_7_nearest_Si_Å": [2.575, 2.585, 2.594]}, "charge_-1": {"change_in_formation_energy_meV": [36, 0, -32], "mean_distance_from_Ta_to_its_4_nearest_Si_Å": [2.45, 2.457, 2.463]}, "(+2/+1)_above_the_valence_band_eV": [0.242, 0.265, 0.288], "(+1/0)_above_the_valence_band_eV": [0.6, 0.624, 0.647], "(0/-1)_above_the_valence_band_eV": [0.946, 0.972, 0.996]}, "biaxial_strain_on_(0 0 1)_unless_another_is_named": {"strain_%": [-2.0, -1.0, 0.0, 1.0, 2.0], "stress_GPa": [-3.92, -1.9, 0.0, 1.8, 3.49], "volume_change_per_unit_strain": 1.26, "band_gap_eV": [0.89, 1.015, 1.136, 0.965, 0.799], "rise_of_the_valence_top_beyond_its_mean_slope_meV": [97, 46, 0, 86, 169], "what_spin–orbit_coupling_would_add_to_that_rise_meV": [0, 0, 0, -14, -16], "charge_+2": {"change_in_formation_energy_meV": [372, 181, 0, 85, 167], "the_same_at_the_conduction_band_meV": [-120, -61, 0, -257, -507], "mean_distance_from_Ta_to_its_10_nearest_Si_Å": [2.648, 2.657, 2.667, 2.677, 2.686]}, "charge_+1": {"change_in_formation_energy_meV": [215, 109, 0, 13, 16], "the_same_at_the_conduction_band_meV": [-31, -12, 0, -158, -321], "mean_distance_from_Ta_to_its_4_nearest_Si_Å": [2.47, 2.475, 2.481, 2.488, 2.494]}, "charge_0": {"change_in_formation_energy_meV": [81, 45, 0, -52, -109], "mean_distance_from_Ta_to_its_7_nearest_Si_Å": [2.573, 2.577, 2.585, 2.594, 2.606]}, "charge_-1": {"change_in_formation_energy_meV": [-34, -16, 0, -113, -221], "mean_distance_from_Ta_to_its_4_nearest_Si_Å": [2.446, 2.451, 2.457, 2.462, 2.468]}, "(+2/+1)_above_the_valence_band_eV": [0.108, 0.193, 0.265, 0.193, 0.113], "(+1/0)_above_the_valence_band_eV": [0.49, 0.561, 0.624, 0.559, 0.5], "(0/-1)_above_the_valence_band_eV": [0.856, 0.91, 0.972, 0.911, 0.859], "notes": ["At +2%, (0/-1) lies in the conduction band, so the charge -1 isn't stable in the gap there, though the supercell holds it."]}, "uniaxial_stress_along_[1 1 0]_unless_another_is_named": {"strain_%": [-1.0, 0.0, 1.0], "stress_GPa": [-1.76, 0.0, 1.7], "volume_change_per_unit_strain": 0.59, "band_gap_eV": [1.027, 1.136, 1.048], "rise_of_the_valence_top_beyond_its_mean_slope_meV": [74, 0, 40], "what_spin–orbit_coupling_would_add_to_that_rise_meV": [-13, 0, -5], "charge_+2": {"change_in_formation_energy_meV": [188, 0, 37], "the_same_at_the_conduction_band_meV": [-30, 0, -139], "mean_distance_from_Ta_to_its_10_nearest_Si_Å": [2.663, 2.667, 2.672]}, "charge_+1": {"direction": ["[1 -1 0]", null, "[1 1 0]"], "change_in_formation_energy_meV": [102, 0, 3], "the_same_at_the_conduction_band_meV": [-7, 0, -85], "mean_distance_from_Ta_to_its_4_nearest_Si_Å": [2.478, 2.481, 2.484]}, "charge_0": {"direction": ["[1 1 0]", null, "[1 -1 0]"], "change_in_formation_energy_meV": [14, 0, -34], "mean_distance_from_Ta_to_its_7_nearest_Si_Å": [2.581, 2.585, 2.589]}, "charge_-1": {"change_in_formation_energy_meV": [-66, 0, -59], "mean_distance_from_Ta_to_its_4_nearest_Si_Å": [2.455, 2.457, 2.459]}, "(+2/+1)_above_the_valence_band_eV": [0.18, 0.265, 0.231], "(+1/0)_above_the_valence_band_eV": [0.536, 0.624, 0.587], "(0/-1)_above_the_valence_band_eV": [0.891, 0.972, 0.947]}}, "run_times": ["HSE06 relaxation and search for lower states of the perfect supercell, in the DFT code (256 atoms): 30 s on one H200.", "HSE06 relaxation and search for lower states, in the DFT code, 4 runs (257 atoms): 42 to 51 s each on one H200.", "HSE06 relaxations and searches for lower states under strain of the perfect supercell, in the DFT code, 2 runs (256 atoms): 59 to 105 s each on one H100.", "HSE06 relaxations and searches for lower states under strain of the perfect supercell, in the DFT code, 2 runs (256 atoms): 61 to 65 s each on one H200.", "HSE06 relaxations and searches for lower states under strain, in the DFT code, 4 runs (257 atoms): 252 to 360 s each on one H200.", "r²SCAN relaxation and search for lower states of the perfect supercell, in the DFT code (256 atoms): 158 s on 16 vCPUs (AMD EPYC).", "r²SCAN relaxation, in the DFT code, 2 runs (257 atoms): 176 to 244 s each on 8 vCPUs (AMD EPYC).", "HSE06 relaxation, in the DFT code, 2 runs (257 atoms): 14 to 22 s each on one H200.", "DD-r²SCAN relaxation and search for lower states of the perfect supercell, in the DFT code (256 atoms): 47 s on one H200.", "DD-r²SCAN relaxation and search for lower states, in the DFT code, 4 runs (257 atoms): 52 to 82 s each on one H200.", "r²SCAN relaxation and search for lower states, in the DFT code, 4 runs (257 atoms): 277 to 1,132 s each on 16 vCPUs (Intel Xeon)."]}